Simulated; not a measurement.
{"material": "I4/mmm NbGa₃(101) on R-3m RbSmS₂(0001)", "family": "metals on semiconductors and insulators", "design": {"substrate": "RbSmS2", "film": "NbGa3", "fit": 1}, "method": "One abrupt interface between two stoichiometric slabs in vacuum, at 0 K, with the film strained to the substrate. Indices are on the axes of each space group's standard setting. Each crystal was relaxed beforehand in r²SCAN+rVV10 in VASP. The learned potential PET-MAD ranked its faces and endings, and with D3 chose the arrangement, and but for magnetic metals and some other magnets set the film's thinning and inner displacements and each slab's far face, which DFT holds as they are. r²SCAN+rVV10 in our DFT code (PAW, 480 eV, dipole correction) relaxed up to 6 Å on each side of the interface, and the same atoms of each slab alone, for up to three pairs of endings. The values are those of the pair with the highest work of separation less the cost of its two cuts, which is the potential's less what the bare slabs gain in DFT. Band edges are those of the unstrained bulk crystals in HSE06, plus any spin–orbit shift from r²SCAN in VASP, lined up by the atoms' potentials in each slab's middle, and followed to the interface along any field there.", "check_against_measurements": {"summary": "The barriers were compared with published measurements on 249 pairs, whatever face was measured and with a pair's two barriers related by its measured gap, and were 0.45 eV off for electrons and 0.53 for holes (root mean square), with the largest misses on wide gaps. Their differences between two substrates under one metal beat predicting none, though for electrons only narrowly without the gaps of over 5 eV, but those between two metals on one substrate didn't: they were 0.44 eV off against 0.38, though 70% of those measured at 0.2 eV or more had the right sign. The works were compared with those of 62 pairs, mostly from liquid drops on ceramics or glass and then raised by 28% (the median by which the solid metals' calculated surface energies exceed their liquids' measured surface tensions), and were 0.76 J/m² too high on average, most of all on nitrides, SiC and diamond, and their differences were worse than predicting none (1.04 against 0.54 J/m²). The dipole is unchecked. Where two metals' barriers were calculated to differ by 0.65 eV or more, the measured difference was typically a third of that, so a ranking of metals is the calculation's, and may not hold in real contacts. The 25 electron barriers that were calculated at 0.6 eV or less, with 1.5 eV or more for holes, were 0.5 eV too low on average. About a fifth of the library was added after this comparison: most of its magnets, ordered alloys and semimetals, every crystal of over 24 atoms, and those with Pr, Nd or a noble gas. Eleven electron barriers with those metals, seven of them Cr's, were then 0.77 eV off, or 0.43 without Cr on BN, which was 2.2 eV too low. Three more were stopped unfinished.", "properties": {"electron barrier": {"bar": "missed, with an error in a change of substrate of 0.63 eV, against a bar of 0.40 and 1.31 for predicting no change", "least_change_taken_as_resolved": "0.65 eV"}, "hole barrier": {"bar": "missed, with an error in a change of substrate of 0.80 eV, against a bar of 0.40 and 1.71 for predicting no change", "least_change_taken_as_resolved": "0.8 eV"}}, "failed": {"a barrier's change between two metals on one substrate": "an error of 0.44 eV, against a bar of 0.40 and 0.38 for predicting no change", "work of separation": "an error in a change of 1.04 J/m², against a bar of 0.45 and 0.54 for predicting no change"}}, "known_limit": "Against measurements of liquid metals on crystals with a gap, this method's works of separation did worse than predicting no change. They are those of ideal, clean faces, and can be many times the measured ones, above all on diamond, SiC and nitrides. Where our DFT code holds a lanthanide's 4f shell in the core, it uses pslibrary's PAW files with an added f projector. That projector was set by agreement with VASP, so a repeat in VASP isn't wholly independent.", "warnings": ["The 4f electrons of Sm are held in the core, as for a trivalent atom, by pslibrary's PAW files with an added f projector that was set by agreement with VASP.", "Nothing tests how far the two crystals would react in time, or whether this interface could be grown. Other faces, endings or oxygen contents can give very different values."], "caution": "Some of these results are doubtful; see the notes after them.", "substrate": {"formula": "RbSmS2", "space_group": "R-3m", "lattice_lengths_A": [4.138, 4.138, 22.897], "face": "(0001)", "cells_in_the_ending": 2, "outer_planes_before_relaxing": "Rb, S₂ at 2.3 Å", "on_the_relaxed_bare_face": "each element's outermost atom lies at a depth of 0.0 Å for Rb, 2.0 Å for S and 3.5 Å for Sm", "hse06_gap_eV": 3.09, "r2scan_rvv10_gap_without_spin_orbit_coupling_eV": 2.55, "spin_orbit_coupling_included": true, "bare_ionisation_energy_eV": 2.3, "bare_electron_affinity_eV": -0.79}, "film": {"formula": "NbGa3", "space_group": "I4/mmm", "lattice_lengths_A": [3.779, 3.779, 8.69], "face": "(101)", "cells_in_the_ending": 1, "outer_planes_before_relaxing": "Ga, Ga at 0.9 Å, Nb at 1.7 Å, Ga at 2.6 Å", "on_the_relaxed_bare_face": "each element's outermost atom lies at a depth of 0.0 Å for Ga and 1.6 Å for Nb", "note": "The lattice lengths are the unstrained crystal's, and the bare levels the strained film's.", "bare_work_function_eV": 4.28}, "fit": "5 cells of NbGa₃(101) on 6 of RbSmS₂(0001), with [1-3-1] along [1-100], in 89.0 Å² and 152 atoms; the film is strained by +2.7% and −3.2% in the plane and +0.3% along its normal", "values": {"electron_barrier_eV": 2.83, "hole_barrier_eV": 0.26, "work_of_separation_J_per_m2": 0.27, "shortest_distance_across_A": 3.41, "interface_dipole_eV": 2.23}, "standard_errors": {"work_of_separation_J_per_m2": 0.01, "electron_barrier_eV": 0.2, "hole_barrier_eV": 0.2, "interface_dipole_eV": 0.25, "shortest_distance_across_A": 0.01}, "definitions": {"electron_barrier_eV": "The substrate's conduction edge less the Fermi level.", "hole_barrier_eV": "The Fermi level less the substrate's valence edge.", "work_of_separation_J_per_m2": "The energy to part the interface into two relaxed slabs, with the film still strained.", "shortest_distance_across_A": "The shortest distance between an atom of the substrate and one of the film.", "interface_dipole_eV": "How far joining raises the film's levels against the substrate's, from where a common vacuum level puts them.", "standard_errors": "Rough allowances for tied endings, a field in a slab, charge in r²SCAN's bands or a semimetal's gap on the k-mesh. They aren't statistical, and leave out the method's own error."}, "search": ["the learned potential PET-MAD, with D3's dispersion, relaxed 32 placings of 2 pairs of endings, and has a work of separation of 0.43 J/m² for this one", "RbSmS₂(0001) is made neutral by a partly filled outer plane, and ends, before relaxing and in 2 cells of its face, in Rb, S₂ at 2.3 Å", "NbGa₃ ends, before relaxing and in one cell of its face, in Ga, Ga at 0.9 Å, Nb at 1.7 Å, Ga at 2.6 Å", "the potential has no spin, and was given Y in place of Sm"], "other_endings": ["in the same DFT with NbGa₃ ending in Ga, Nb at 0.9 Å, Ga at 1.7 Å, Ga at 2.6 Å, which ranks 0.01 J/m² behind: electron barrier 2.83 eV, hole barrier 0.26 eV, dipole +2.52 eV and work of separation 0.29 J/m², with a bare work function of 4.56 eV for NbGa₃ and Ga–Rb nearest across (its joined cell's furthest atom, of Rb, moved 0.38 Å; less sure, for charge in r²SCAN's own bands)", "another pair of endings ties with the first, in this ranking or in the potential's alone, so its values could have come first"], "bonding": "shortest distance across 3.41 Å (Ga–Rb, the film's atom first); contacts within 1.17 times their covalent radii and 0.7 Å of both atoms' shortest: Ga–Rb 9.0 per nm² at 3.41–3.91 Å", "structure": {"cell_A": [[-6.207, -3.584, 0.0], [6.207, -10.752, 0.0], [0.0, 0.0, 51.2]], "symbols": "Rb S S Sm Sm S S Rb Rb S S Sm Sm S S Rb Rb S S Sm Sm S S Rb Rb S S Sm Sm S S Rb Rb S S Sm Sm S S Rb Rb S S Sm Sm S S Rb Rb S S Sm Sm S S Rb Rb S S Sm Sm S S Rb Rb S S Sm Sm S S Rb Ga Nb Ga Ga Ga Nb Ga Ga Ga Nb Ga Ga Ga Nb Ga Ga Ga Nb Ga Ga Ga Nb Ga Ga Ga Nb Ga Ga Ga Nb Ga Ga Ga Nb Ga Ga Ga Nb Ga Ga Ga Nb Ga Ga Ga Nb Ga Ga Ga Nb Ga Ga Ga Nb Ga Ga Ga Nb Ga Ga Ga Nb Ga Ga Ga Nb Ga Ga Ga Nb Ga Ga Ga Nb Ga Ga Ga Nb Ga Ga", "substrate_atoms": 72, "positions_from_the_learned_potential_A": [[-0.03, -7.19, 6.72], [-2.06, -8.36, 8.78], [-0.02, -4.79, 8.74], [2.08, -5.97, 10.16], [-2.1, -5.99, 10.22], [0.01, -7.16, 11.64], [2.05, -3.59, 11.63], [0.0, -4.78, 13.93], [-2.07, -8.36, 13.93], [-2.07, -5.97, 16.24], [2.07, -5.97, 16.24], [-4.14, -7.17, 17.75], [0.0, -7.17, 17.75], [0.0, -4.78, 19.25], [-2.07, -8.36, 19.25], [2.07, -5.97, 21.56], [-2.07, -5.97, 21.56], [-0.01, -7.18, 23.79], [-4.11, -7.17, 23.79], [-2.08, -8.37, 25.33], [0.02, -4.77, 25.25], [2.07, -5.97, 26.68], [-2.05, -5.96, 26.68], [0.05, -7.09, 28.87], [-2.1, -3.6, 6.72], [-4.13, -4.77, 8.78], [4.12, -11.96, 8.74], [0.01, -2.38, 10.16], [2.04, -13.15, 10.22], [-2.06, -3.57, 11.64], [6.19, -10.76, 11.63], [-2.07, -1.19, 13.93], [-4.14, -4.78, 13.93], [-4.14, -2.39, 16.24], [-0.0, -2.39, 16.24], [-6.21, -3.58, 17.75], [-2.07, -3.58, 17.75], [-2.07, -1.19, 19.25], [-4.14, -4.78, 19.25], [0.0, -2.39, 21.56], [-4.14, -2.39, 21.56], [-2.08, -3.59, 23.77], [0.01, -14.32, 23.78], [-4.15, -4.8, 25.29], [4.16, -11.93, 25.23], [-0.01, -2.39, 26.63], [-4.13, -2.39, 26.65], [-2.07, -3.51, 28.72], [2.04, -10.77, 6.72], [0.01, -11.94, 8.78], [2.05, -8.37, 8.74], [4.15, -9.55, 10.16], [-0.03, -9.57, 10.22], [2.08, -10.74, 11.64], [4.12, -7.18, 11.63], [2.07, -8.36, 13.93], [0.0, -11.95, 13.93], [-0.0, -9.56, 16.24], [4.14, -9.56, 16.24], [-2.07, -10.75, 17.75], [2.07, -10.75, 17.75], [2.07, -8.36, 19.25], [0.0, -11.95, 19.25], [4.14, -9.56, 21.56], [0.0, -9.56, 21.56], [2.05, -10.75, 23.79], [-2.06, -10.74, 23.81], [-0.03, -11.95, 25.31], [2.09, -8.36, 25.28], [4.12, -9.58, 26.67], [0.02, -9.54, 26.72], [2.08, -10.85, 28.8], [-1.24, -8.34, 44.48], [-0.84, -5.52, 43.55], [-2.96, -7.07, 42.95], [-2.58, -4.38, 41.89], [-1.02, -6.77, 41.06], [-3.1, -8.4, 40.12], [-2.73, -5.71, 39.3], [-1.13, -8.03, 38.43], [-0.79, -5.32, 37.56], [-2.89, -6.93, 36.69], [-2.52, -4.23, 35.82], [-0.92, -6.54, 34.94], [-3.06, -8.14, 34.11], [-2.66, -5.43, 33.22], [-1.06, -7.66, 32.32], [-0.61, -4.51, 31.64], [2.48, -9.05, 44.48], [2.88, -6.23, 43.55], [0.76, -7.79, 42.95], [1.14, -5.1, 41.89], [2.71, -7.49, 41.06], [0.62, -9.12, 40.12], [1.0, -6.43, 39.3], [2.59, -8.74, 38.43], [2.94, -6.04, 37.56], [0.84, -7.64, 36.69], [1.21, -4.96, 35.82], [2.81, -7.25, 34.93], [0.69, -8.85, 34.15], [1.05, -6.16, 33.23], [2.72, -8.33, 32.25], [3.06, -5.36, 31.52], [-2.48, -3.32, 44.48], [4.12, -11.25, 43.55], [2.0, -12.81, 42.95], [2.38, -10.12, 41.89], [-2.26, -1.75, 41.06], [-4.35, -3.38, 40.12], [2.24, -11.44, 39.3], [-2.38, -3.01, 38.43], [4.18, -11.06, 37.56], [2.08, -12.66, 36.69], [2.45, -9.97, 35.82], [-2.15, -1.51, 34.94], [-4.29, -3.12, 34.12], [2.31, -11.16, 33.23], [-2.28, -2.63, 32.31], [4.35, -10.26, 31.6], [0.0, -13.35, 44.48], [0.4, -10.53, 43.55], [4.49, -8.51, 42.95], [-1.34, -9.4, 41.89], [0.23, -11.79, 41.06], [4.34, -9.84, 40.12], [-1.49, -10.73, 39.3], [0.11, -13.04, 38.43], [0.46, -10.34, 37.56], [4.56, -8.36, 36.69], [-1.28, -9.25, 35.82], [0.33, -11.56, 34.93], [4.41, -9.56, 34.14], [-1.42, -10.45, 33.23], [0.26, -12.65, 32.26], [0.59, -9.5, 31.61], [1.24, -4.04, 44.48], [-4.57, -4.8, 43.55], [-0.48, -2.77, 42.95], [-0.1, -0.08, 41.89], [-4.74, -6.06, 41.06], [-0.62, -4.1, 40.12], [-0.24, -1.41, 39.3], [1.35, -3.73, 38.43], [-4.51, -4.61, 37.56], [-0.41, -2.63, 36.69], [-0.03, -14.27, 35.82], [-4.64, -5.82, 34.93], [-0.55, -3.82, 34.15], [-0.18, -1.13, 33.22], [1.52, -3.33, 32.23], [-4.38, -3.86, 31.54]], "relaxed_positions_A": [[-0.03, -7.19, 6.72], [-2.06, -8.36, 8.78], [-0.02, -4.79, 8.74], [2.08, -5.97, 10.16], [-2.1, -5.99, 10.22], [0.01, -7.16, 11.64], [2.05, -3.59, 11.63], [0.0, -4.78, 13.93], [-2.07, -8.36, 13.93], [-2.07, -5.97, 16.24], [2.07, -5.97, 16.24], [-4.14, -7.17, 17.75], [0.0, -7.17, 17.75], [0.0, -4.78, 19.25], [-2.07, -8.36, 19.25], [2.07, -5.97, 21.56], [-2.07, -5.97, 21.56], [-0.01, -7.18, 23.83], [-4.12, -7.17, 23.82], [-2.08, -8.37, 25.39], [0.02, -4.77, 25.31], [2.05, -5.97, 26.81], [-2.06, -5.95, 26.81], [0.02, -7.09, 28.91], [-2.1, -3.6, 6.72], [-4.13, -4.77, 8.78], [4.12, -11.96, 8.74], [0.01, -2.38, 10.16], [2.04, -13.15, 10.22], [-2.06, -3.57, 11.64], [6.19, -10.76, 11.63], [-2.07, -1.19, 13.93], [-4.14, -4.78, 13.93], [-4.14, -2.39, 16.24], [0.0, -2.39, 16.24], [-6.21, -3.58, 17.75], [-2.07, -3.58, 17.75], [-2.07, -1.19, 19.25], [-4.14, -4.78, 19.25], [0.0, -2.39, 21.56], [-4.14, -2.39, 21.56], [-2.08, -3.59, 23.81], [0.01, -14.32, 23.82], [-4.15, -4.79, 25.34], [4.15, -11.93, 25.29], [-0.01, -2.38, 26.76], [-4.13, -2.39, 26.77], [-2.07, -3.51, 28.79], [2.04, -10.77, 6.72], [0.01, -11.94, 8.78], [2.05, -8.37, 8.74], [4.15, -9.55, 10.16], [-0.03, -9.57, 10.22], [2.08, -10.74, 11.64], [4.12, -7.18, 11.63], [2.07, -8.36, 13.93], [0.0, -11.95, 13.93], [0.0, -9.56, 16.24], [4.14, -9.56, 16.24], [-2.07, -10.75, 17.75], [2.07, -10.75, 17.75], [2.07, -8.36, 19.25], [0.0, -11.95, 19.25], [4.14, -9.56, 21.56], [0.0, -9.56, 21.56], [2.04, -10.75, 23.83], [-2.06, -10.74, 23.84], [-0.04, -11.95, 25.37], [2.08, -8.35, 25.34], [4.12, -9.58, 26.81], [0.01, -9.54, 26.85], [2.05, -10.85, 28.87], [-1.22, -8.33, 44.55], [-0.83, -5.51, 43.61], [-2.95, -7.06, 43.02], [-2.56, -4.37, 41.95], [-1.0, -6.76, 41.12], [-3.09, -8.39, 40.19], [-2.71, -5.7, 39.36], [-1.12, -8.02, 38.49], [-0.77, -5.32, 37.63], [-2.87, -6.93, 36.76], [-2.51, -4.24, 35.87], [-0.89, -6.56, 35.03], [-3.03, -8.18, 34.15], [-2.63, -5.48, 33.31], [-1.09, -7.62, 32.38], [-0.63, -4.46, 31.73], [2.5, -9.05, 44.55], [2.9, -6.22, 43.61], [0.78, -7.78, 43.02], [1.16, -5.09, 41.95], [2.73, -7.48, 41.12], [0.64, -9.11, 40.19], [1.01, -6.42, 39.36], [2.61, -8.74, 38.49], [2.96, -6.03, 37.63], [0.86, -7.65, 36.75], [1.23, -4.96, 35.87], [2.83, -7.28, 35.01], [0.72, -8.89, 34.19], [1.07, -6.21, 33.29], [2.68, -8.28, 32.29], [3.03, -5.27, 31.54], [-2.46, -3.31, 44.55], [4.14, -11.24, 43.61], [2.02, -12.8, 43.02], [2.4, -10.11, 41.95], [-2.24, -1.75, 41.12], [-4.33, -3.38, 40.19], [2.26, -11.44, 39.36], [-2.36, -3.0, 38.49], [4.2, -11.05, 37.63], [2.1, -12.67, 36.76], [2.47, -9.98, 35.87], [-2.14, -1.54, 35.02], [-4.27, -3.16, 34.15], [2.34, -11.22, 33.3], [-2.32, -2.6, 32.36], [4.32, -10.16, 31.64], [0.02, -13.35, 44.55], [0.41, -10.53, 43.61], [4.5, -8.5, 43.02], [-1.32, -9.39, 41.95], [0.24, -11.78, 41.12], [4.36, -9.83, 40.19], [-1.47, -10.72, 39.36], [0.12, -13.04, 38.49], [0.47, -10.33, 37.63], [4.58, -8.37, 36.75], [-1.26, -9.26, 35.87], [0.35, -11.59, 35.01], [4.44, -9.6, 34.18], [-1.4, -10.5, 33.3], [0.25, -12.59, 32.3], [0.55, -9.47, 31.67], [1.26, -4.03, 44.55], [-4.55, -4.79, 43.61], [-0.46, -2.76, 43.02], [-0.08, -0.07, 41.95], [-4.72, -6.05, 41.12], [-0.6, -4.09, 40.19], [-0.23, -1.4, 39.36], [1.37, -3.72, 38.49], [-4.49, -4.6, 37.63], [-0.38, -2.63, 36.76], [-0.01, -14.27, 35.87], [-4.62, -5.84, 35.01], [-0.52, -3.86, 34.21], [-0.18, -1.19, 33.29], [1.49, -3.26, 32.3], [-4.43, -3.84, 31.58]], "largest_force_eV_per_A": 0.032}, "notes_on_the_results": {"warnings": ["RbSmS₂'s bare levels, and so the dipole, are those of its partly filled plane, and may be far from a real surface's. So may the line-up, where the crystals hardly bond.", "The Fermi level has reached r²SCAN's own valence band, whose carriers hold it back, so the barriers are less sure. The edges are read just behind the relaxed atoms."]}, "run_times": ["structure search with the learned potential PET-MAD and D3 (152 atoms): 210 s on 16 vCPUs (AMD EPYC).", "r²SCAN+rVV10 potentials and edges of a bulk crystal in our DFT code (4 atoms): 11 s on 16 vCPUs (AMD EPYC).", "HSE06 band edges of a bulk crystal in our DFT code (4 atoms): 29 s on 16 vCPUs (AMD EPYC).", "r²SCAN+rVV10 relaxation of a slab in our DFT code, 5 runs (72 to 152 atoms): 103 to 1,159 s each on 16 vCPUs (Intel Xeon).", "r²SCAN+rVV10 single point of a slab in our DFT code, 2 runs (152 atoms): 488 to 507 s each on 60 vCPUs (Intel Xeon).", "r²SCAN+rVV10 single point of a slab in our DFT code, 3 runs (72 to 80 atoms): 176 to 281 s each on 16 vCPUs (AMD EPYC, Intel Xeon)."]}